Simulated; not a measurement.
{"formula": "CsCm(SeO4)2", "space_group": "P-3", "property": "altermagnetism and spin splitting", "method": {"name": "r²SCAN", "program": "dft", "known_error": "Its classing of a given order agreed with a second analysis for all 137 antiferromagnets in our tests, so it is as sure as the calculated order and structure."}, "notes": ["These values belong to the calculated collinear order, which may well not be the real one, and another order would have others.", "The values leave out spin–orbit coupling.", "The remaining notes are on the crystal's structure and ground state.", "Nearly all the compounds of Cm from which the hull is built are copies of like elements' compounds, so a missing competing phase is likelier than usual.", "The gap in r²SCAN is typically 20 to 30% too narrow, by our tests.", "With spin–orbit coupling a gap in r²SCAN is usually too narrow, so it needn't be nearer the real one than the gap without.", "r²SCAN can choose the wrong magnetic order, or give one to a crystal that really has none."], "caution": "The crystal's structure or ground state is in some doubt; see the notes after the results.", "values": {"is_altermagnet": false, "largest_spin_moment_within_a_sphere_μB": 6.41}, "structure": {"cell": {"a": 5.518, "c": 9.03}, "sites": [["Cs", "1a", 0, 0, 0], ["Cm", "1b", 0, 0, 0.5], ["Se", "2d", "1/3", "2/3", 0.2752], ["O", "2d", "1/3", "2/3", 0.0962], ["O", "6g", 0.0809, 0.365, 0.3401]], "relaxed_in": "r²SCAN", "starting_structure": "a guess, made by putting other elements into another crystal's structure, with its cell estimated from like compounds, by learned potentials and a fit to DFT's volumes"}, "ground_state": {"method": "r²SCAN", "program": "dft", "energy_above_hull_meV_per_atom": 0, "magnetic_order": "antiferromagnetic", "kind_of_order_is_decided_in_this_method": false}, "notes_on_the_results": {"notes": ["In the calculated order, spins are opposed in 2/3 of the Cm–Cm pairs at 5.52 Å. The real crystal's pattern can be another.", "It isn't an altermagnet, since a translation takes one spin's atoms to the other's, which makes the two spins' bands the same at every k-point. None of the orders that were searched is one.", "The remaining notes are on the crystal's structure and ground state.", "The magnetic order is undecided, since the lowest states are too close to rank with confidence.", "The gap depends on the order: in r²SCAN and on the same k-points, another state, with a net moment of 7.0 μB per formula unit, has a gap that is 0.13 eV narrower."]}}